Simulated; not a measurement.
{"film": "amorphous InGaZnO₄ of low density (4.75 g/cm³)", "defect": "an added N₂ molecule", "series": "N₂ molecules in amorphous InGaZnO₄ of low density (4.75 g/cm³), from site to site", "method": "Plane-wave PAW DFT in our DFT code, at the one k-point (¼, ¼, ¼) and at the film's own fixed lattice. r²SCAN found the structures, with the middle of a smooth cutoff at 330 eV in the searches and then at 540 eV. HSE06, DD-PBE0 and HISS are single points at those structures, at 510 eV. DD-PBE0 has 1/ε∞ = 0.337 of exact exchange, by the film's calculated ε∞, and HISS is a double range-separated hybrid. An even number of electrons was relaxed without spin, and then tested for a lower magnetic state in r²SCAN, but not in the hybrids. \"HSE06, relaxed\" is no single point, but has each structure converged again in HSE06. At each charge DFT relaxed starting structures about the site. Where a first round of those gave a form of the wanted sort, with an even number of electrons, a learned potential proposed more. The lowest form of that sort was taken, which needn't be the lowest in the cell. Where hops were searched, it then settled, step by step, into any lower minimum that it reaches with its charge kept, either over less than 0.2 eV or, if that minimum is no hop away, by a way no higher than its lowest hop. The film wasn't annealed about it. Only whole, neutral N₂ was searched. The first starts lay within about 3.5 Å of the chosen O, and were followed wherever they relaxed to. No dispersion correction was added, which would lower a molecule's energy in the film. Its turning and rattling are treated as harmonic vibrations, which is crude in a wide void. A hop moves the defect by over 1.5 Å, or changes which anions are bonded to each other. It keeps its charge all the way, and in r²SCAN has a barrier back of at least 0.15 eV. Ways on which the charge leaves for a band weren't aimed at, and don't count. A hop may only cross the void that it's in, and leaving that can take several times as much, so the lowest doesn't show how mobile it is. It starts beside its cell's widest void, so the barriers to leaving that are probably higher than those between narrower places. A hop's barrier is r²SCAN's highest saddle over the start, with no zero-point energy or correction for images. Where it has several, those within 0.1 eV of that one were tested too, and some lower ones, as where its prefactor is large. Its rate adds the waiting time over any of them that lengthens the wait by a quarter or more in some method. An untested one may still be the slowest. A rate is along that one way, and counts no time in any minimum but the start. A hop's end may fall further. A single hop may be undone, so these aren't the activation energies of diffusion. Climbing-image nudged elastic bands (NEBs) ran towards the likeliest neighbouring minima. A saddle was sought at each hump, and any that converged was relaxed down both sides, until saddles, or NEBs with no hump, joined the two ends, or a few rounds had run. The lowest hops found are given, with each sort of end in turn. Rates are from harmonic transition-state theory with quantum modes and no thermal expansion, times Skodje and Truhlar's tunnelling factor for a parabolic barrier. A prefactor is one saddle's rate divided by exp(−barrier/kT), so it includes the zero-point energy, which the barrier leaves out. Every method's rate has r²SCAN's prefactor, in which any other mode within 15 cm⁻¹ of zero counts as 15. The modes are the whole cell's, at the lower cutoff. Structures and charges are r²SCAN's. A way that was still unjoined after a few rounds of NEBs was dropped, unless those put it under every joined hop, in which case more were run. In, Ga and Zn count as bonded to O, F or N within 2.65, 2.35 and 2.5 Å, and to Cl within 0.35 more. Two anions are bonded within 2.1 Å, or 2.3 with Cl. A metal's count of O leaves out an added O₂. Its bond to O is broken or made if it passes that length by 0.15 Å on both sides.", "film's_making": "The film is modelled by 8 cubic, periodic and stoichiometric cells of 168 atoms, with no surface and no hydrogen of their own. A learned potential cooled each from a melt, at 10 K/ps from 1,900 to 700 K, in a swollen box that it then released, which left it less dense, with wider voids. r²SCAN relaxed the cells to zero pressure, though a cube keeps a shear stress of about 1 GPa, and aged them: it put a vacancy (neutral, and +2) or a proton at each O, or a hydride beside each metal atom, relaxed, undid that and relaxed again, and kept any form that was over 0.04 eV lower with no O–O or metal–metal bond. A wider search can still find lower ones. A sputtered or ALD film isn't made so, and its structure may differ.", "known_errors": "At 14 sites of seven such defects in two compositions, r²SCAN's search was repeated with about twice the starts and paths. Two, of F and Cl in an O's place, found lower starts and hadn't ended. Of the others' 14 lowest barriers, eight stayed within 0.05 eV, and six fell, by 3 to 23%, so a lower hop is often missed. Converged again in cells four times as large, in r²SCAN at the lower cutoff, 13 barriers moved by 0.06 eV (root mean square; 4% of their mean), and one of them by about 20%. Another, which moves 26 atoms, didn't converge there. At the same structures, 94 r²SCAN barriers, none of them O₂'s, differed in VASP by 0.05 eV (root mean square; 4% of their mean), and the oxide ion's by 9%. Against the RPA at the same structures, 131 barriers of F, Cl, N₂ and the oxide ion differed by 8% in r²SCAN, 4% in HSE06, 5% in DD-PBE0 and 14% in HISS (root mean squares, over their mean of 1.3 eV). These defects' prefactors weren't tested, and nor was the harmonic approximation.", "lab_check": "We know of no measured barrier or rate that is surely this defect's, so these values are unchecked.", "cell": {"atoms": "In24 Ga24 Zn24 O96", "side_Å": 13.71, "film's_density_g/cm³": 4.75}, "site": "cell 4, site 77, an O that was chosen beside its cell's widest void", "charges": [{"charge": "0", "start": {"it_is": "an N₂ molecule", "bonds": ["N–N at 1.093 Å"], "its_anions": [{"atom": "N", "its_metals_(and_how_many_O_each_has)": "none", "Bader_charge_e": -0.07}, {"atom": "N", "its_metals_(and_how_many_O_each_has)": "none", "Bader_charge_e": 0.06}]}, "search": "36 relaxations at neighbouring places, 11 NEBs and 5 saddles, some of which may be the same", "hops": "None with a converged saddle, and its charge and spin kept all the way, was found within about 4 eV, which doesn't show that there is none.", "notes": ["It also shifts to and from a neighbouring place, over less than 0.2 eV and with too low a barrier back to count as a hop."]}], "note_on_the_runs": "A run of rough relaxations has up to four, with the time of all and the steps of the longest.", "run_times": ["rough r²SCAN relaxations of a search, in our DFT code, 9 runs (170 atoms): 848 to 5,017 s each on 4 vCPUs (AMD EPYC, Intel Xeon).", "rough r²SCAN bands, with their saddles and descents, in our DFT code, 11 runs (170 atoms): 197 to 6,803 s each on 4 vCPUs (AMD EPYC, Intel Xeon)."]}